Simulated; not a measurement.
{"material": "I4₁md NbP(001) on P6₃/mmc BaNiO₃(11-20)", "family": "metals on semiconductors and insulators", "design": {"substrate": "BaNiO3", "film": "NbP", "fit": 1}, "method": "One abrupt interface between two stoichiometric slabs in vacuum, at 0 K, with the film strained to the substrate. The bulk runs that line the slabs up are on that build too, but HSE06's edges are from an earlier one, and keep the places that they have there against the middle of r²SCAN+rVV10's gap. Indices are on the axes of each space group's standard setting. Each crystal was relaxed beforehand in r²SCAN+rVV10 in VASP. The learned potential PET-MAD ranked its faces and endings, and with D3 chose the arrangement, and but for magnetic metals and some other magnets set the film's thinning and inner displacements and each slab's far face, which DFT holds as they are. On earlier builds of our DFT code (PAW, 480 eV, dipole correction), r²SCAN+rVV10 first relaxed up to 6 Å on each side of the interface, and the same atoms of each slab alone, for up to three pairs of endings. The reported pair is the one that then had the highest work of separation less the cost of its two cuts, which is the potential's less what the bare slabs gain in DFT. The (001) of NbP is cut with its metal outermost. Wherever its bare slab's outer plane isn't yet wholly of P, the method starts that slab again with its outer bilayer slid and turned over, so that each Nb lies over an atom of P in the next bilayer, and each P over one of Nb. The film is then joined to the substrate again. PET-MAD, with D3, tries 48 placings of the two relaxed slabs as rigid bodies, and r²SCAN+rVV10 relaxes the best. That cell ends 2.01 J/m² above the first, so the first is reported. In the reported joined cell, NbP's outer plane is still wholly of Nb. The other bare slab is the search's own, and may not be its lowest. Band edges are those of the unstrained bulk crystals in HSE06, plus any spin–orbit shift, lined up by the atoms' potentials in each slab's middle, and followed to the interface along any field there. The spin–orbit shifts of BaNiO₃ are from r²SCAN in VASP.", "check_against_measurements": {"summary": "The barriers were compared with published measurements on 249 pairs, whatever face was measured and with a pair's two barriers related by its measured gap, and were 0.45 eV off for electrons and 0.53 for holes (root mean square), with the largest misses on wide gaps. Their differences between two substrates under one metal beat predicting none, though for electrons only narrowly without the gaps of over 5 eV, but those between two metals on one substrate didn't: they were 0.44 eV off against 0.38, though 70% of those measured at 0.2 eV or more had the right sign. The works were compared with those of 62 pairs, mostly from liquid drops on ceramics or glass and then raised by 28% (the median by which the solid metals' calculated surface energies exceed their liquids' measured surface tensions), and were 0.76 J/m² too high on average, most of all on nitrides, SiC and diamond, and their differences were worse than predicting none (1.04 against 0.54 J/m²). The dipole is unchecked. Where two metals' barriers were calculated to differ by 0.65 eV or more, the measured difference was typically a third of that, so a ranking of metals is the calculation's, and may not hold in real contacts. The 25 electron barriers that were calculated at 0.6 eV or less, with 1.5 eV or more for holes, were 0.5 eV too low on average. About a fifth of the library was added after this comparison: most of its magnets, ordered alloys and semimetals, every crystal of over 24 atoms, and those with Pr, Nd or a noble gas. Eleven electron barriers with those metals, seven of them Cr's, were then 0.77 eV off, or 0.43 without Cr on BN, which was 2.2 eV too low. Three more were stopped unfinished.", "properties": {"electron barrier": {"bar": "missed, with an error in a change of substrate of 0.63 eV, against a bar of 0.40 and 1.31 for predicting no change", "least_change_taken_as_resolved": "0.65 eV"}, "hole barrier": {"bar": "missed, with an error in a change of substrate of 0.80 eV, against a bar of 0.40 and 1.71 for predicting no change", "least_change_taken_as_resolved": "0.8 eV"}}, "failed": {"a barrier's change between two metals on one substrate": "an error of 0.44 eV, against a bar of 0.40 and 0.38 for predicting no change", "work of separation": "an error in a change of 1.04 J/m², against a bar of 0.45 and 0.54 for predicting no change"}}, "known_limit": "Against measurements of liquid metals on crystals with a gap, this method's works of separation did worse than predicting no change. They are those of ideal, clean faces, and can be many times the measured ones, above all on diamond, SiC and nitrides.", "warnings": ["Nothing tests how far the two crystals would react in time, or whether this interface could be grown. Other faces, endings or oxygen contents can give very different values."], "caution": "Some of these results are doubtful; see the notes after them.", "substrate": {"formula": "BaNiO3", "space_group": "P6_3/mmc", "lattice_lengths_A": [5.616, 5.616, 4.764], "face": "(11-20)", "cells_in_the_ending": 1, "outer_planes_before_relaxing": "O₂, Ba₂Ni₂O₂ at 1.2 Å, O₂ at 2.5 Å, O₂ at 2.8 Å", "on_the_relaxed_bare_face": "each element's outermost atom lies at a depth of 0.0 Å for O, 1.2 Å for Ni and 1.2 Å for Ba", "hse06_gap_eV": 3.16, "r2scan_rvv10_gap_without_spin_orbit_coupling_eV": 1.62, "spin_orbit_coupling_included": true, "bare_ionisation_energy_eV": 7.06, "bare_electron_affinity_eV": 3.9}, "film": {"formula": "NbP", "space_group": "I4_1md", "lattice_lengths_A": [3.334, 3.334, 11.399], "face": "(001)", "cells_in_the_ending": 1, "outer_planes_before_relaxing": "Nb, P at 0.9 Å, Nb at 2.8 Å", "on_the_relaxed_bare_face": "each element's outermost atom lies at a depth of 0.0 Å for P and 0.8 Å for Nb", "note": "The lattice lengths are the unstrained crystal's, and the bare levels the strained film's.", "bare_work_function_eV": 4.59}, "fit": "4 cells of NbP(001) on 1 of BaNiO₃(11-20), with [1-10] along [0001], in 46.3 Å² and 120 atoms; the film is strained by +3.1% and +1.0% in the plane and −1.8% along its normal", "values": {"electron_barrier_eV": 0.41, "hole_barrier_eV": 2.75, "work_of_separation_J_per_m2": 3.26, "shortest_distance_across_A": 1.82, "interface_dipole_eV": 0.28}, "standard_errors": {"electron_barrier_eV": 0.2, "hole_barrier_eV": 0.2, "interface_dipole_eV": 0.2}, "definitions": {"electron_barrier_eV": "The substrate's conduction edge less the Fermi level.", "hole_barrier_eV": "The Fermi level less the substrate's valence edge.", "work_of_separation_J_per_m2": "The energy to part the interface into two relaxed slabs, with the film still strained.", "shortest_distance_across_A": "The shortest distance between an atom of the substrate and one of the film.", "interface_dipole_eV": "How far joining raises the film's levels against the substrate's, from where a common vacuum level puts them.", "standard_errors": "Rough allowances for tied endings, a field in a slab, charge in r²SCAN's bands or a semimetal's gap on the k-mesh. They aren't statistical, and leave out the method's own error."}, "search": ["the learned potential PET-MAD, with D3's dispersion, relaxed 32 placings, and has a work of separation of 5.05 J/m² for this one, against its own bare slabs", "BaNiO₃ ends, before relaxing and in one cell of its face, in O₂, Ba₂Ni₂O₂ at 1.2 Å, O₂ at 2.5 Å, O₂ at 2.8 Å", "NbP ends, before relaxing and in one cell of its face, in Nb, P at 0.9 Å, Nb at 2.8 Å"], "other_endings": [], "bonding": "shortest distance across 1.82 Å (Nb–O, the film's atom first); contacts within 1.17 times their covalent radii and 0.7 Å of both atoms' shortest: Nb–O 8.6 per nm² at 1.82–1.93 Å", "structure": {"cell_A": [[4.764, 0.0, 0.0], [0.0, 9.726, 0.0], [0.0, 0.0, 50.4]], "symbols": "O O Ba Ba Ni Ni O O O O O O Ba Ba Ni Ni O O O O O O Ba Ba Ni Ni O O O O O O Ba Ba Ni Ni O O O O O O Ba Ba Ni Ni O O O O O O Ba Ba Ni Ni O O O O O O Ba Ba Ni Ni O O O O O O Ba Ba Ni Ni O O O O P Nb P Nb P Nb P Nb P Nb P Nb P Nb P Nb P Nb P Nb P Nb P Nb P Nb P Nb P Nb P Nb P Nb P Nb P Nb P Nb", "substrate_atoms": 80, "positions_from_the_learned_potential_A": [[1.18, 9.01, 7.2], [3.56, 0.71, 7.2], [1.19, 6.75, 8.44], [3.56, 2.98, 8.45], [2.37, 0.0, 8.38], [4.75, 0.0, 8.38], [3.56, 8.26, 8.41], [1.18, 1.46, 8.42], [3.56, 0.74, 9.67], [1.18, 8.98, 9.68], [1.19, 4.15, 9.77], [3.57, 5.58, 9.78], [1.18, 1.58, 11.19], [3.57, 8.14, 11.19], [2.38, 4.86, 11.05], [0.0, 4.86, 11.05], [3.57, 3.42, 11.07], [1.19, 6.31, 11.07], [3.57, 5.57, 12.3], [1.19, 4.16, 12.3], [1.19, 9.01, 12.73], [3.57, 0.72, 12.73], [1.19, 6.48, 13.98], [3.57, 3.24, 13.98], [2.38, 0.0, 13.98], [0.0, 0.0, 13.98], [3.57, 8.28, 13.98], [1.19, 1.44, 13.98], [3.57, 0.72, 15.23], [1.19, 9.01, 15.23], [1.19, 4.14, 15.54], [3.57, 5.58, 15.54], [1.19, 1.62, 16.79], [3.57, 8.11, 16.79], [2.38, 4.86, 16.79], [0.0, 4.86, 16.79], [3.57, 3.42, 16.79], [1.19, 6.31, 16.79], [3.57, 5.58, 18.04], [1.19, 4.14, 18.04], [1.19, 9.01, 18.35], [3.57, 0.72, 18.35], [1.19, 6.48, 19.59], [3.57, 3.24, 19.59], [2.38, 0.0, 19.59], [0.0, 0.0, 19.59], [3.57, 8.28, 19.59], [1.19, 1.44, 19.59], [3.57, 0.72, 20.84], [1.19, 9.01, 20.84], [1.19, 4.14, 21.15], [3.57, 5.58, 21.15], [1.19, 1.62, 22.4], [3.57, 8.11, 22.4], [2.38, 4.86, 22.4], [0.0, 4.86, 22.4], [3.57, 3.42, 22.4], [1.19, 6.31, 22.4], [3.57, 5.58, 23.65], [1.19, 4.14, 23.65], [1.22, 9.0, 24.02], [3.6, 0.72, 24.02], [1.19, 6.46, 25.12], [3.58, 3.26, 25.12], [2.41, 9.72, 25.26], [0.03, 9.73, 25.26], [3.6, 8.28, 25.27], [1.22, 1.45, 25.28], [3.6, 0.75, 26.53], [1.22, 8.97, 26.53], [1.16, 4.18, 26.9], [3.54, 5.55, 26.9], [1.18, 1.56, 27.97], [3.57, 8.16, 27.96], [2.35, 4.87, 28.1], [4.73, 4.86, 28.11], [3.55, 1.11, 29.37], [1.19, 8.64, 29.37], [3.53, 5.68, 29.38], [1.17, 4.05, 29.38], [3.56, 8.5, 43.2], [1.18, 8.51, 42.36], [2.37, 7.29, 40.43], [4.75, 7.29, 39.49], [1.17, 8.51, 37.62], [3.55, 8.51, 36.71], [2.36, 9.72, 34.83], [4.74, 9.72, 33.93], [3.55, 8.51, 31.98], [1.16, 8.49, 31.17], [3.56, 3.64, 43.2], [1.18, 3.64, 42.36], [2.37, 2.43, 40.43], [4.75, 2.43, 39.49], [1.17, 3.64, 37.62], [3.55, 3.64, 36.71], [2.36, 4.86, 34.83], [4.74, 4.86, 33.93], [3.53, 3.64, 32.03], [1.14, 3.68, 31.26], [1.18, 1.21, 43.2], [3.56, 1.21, 42.36], [4.75, 9.72, 40.43], [2.37, 9.72, 39.49], [3.56, 1.21, 37.62], [1.17, 1.21, 36.71], [4.73, 2.42, 34.83], [2.35, 2.43, 33.94], [1.18, 1.21, 31.98], [3.56, 1.24, 31.17], [1.18, 6.07, 43.2], [3.56, 6.07, 42.36], [4.75, 4.86, 40.43], [2.37, 4.86, 39.49], [3.56, 6.08, 37.62], [1.17, 6.08, 36.71], [4.75, 7.3, 34.83], [2.38, 7.29, 33.94], [1.19, 6.08, 32.03], [3.58, 6.04, 31.26]], "relaxed_positions_A": [[1.18, 9.01, 7.2], [3.56, 0.71, 7.2], [1.19, 6.75, 8.44], [3.56, 2.98, 8.45], [2.37, 0.0, 8.38], [4.75, 0.0, 8.38], [3.56, 8.26, 8.41], [1.18, 1.46, 8.42], [3.56, 0.74, 9.67], [1.18, 8.98, 9.68], [1.19, 4.15, 9.77], [3.57, 5.58, 9.78], [1.18, 1.58, 11.19], [3.57, 8.14, 11.19], [2.38, 4.86, 11.05], [0.0, 4.86, 11.05], [3.57, 3.42, 11.07], [1.19, 6.31, 11.07], [3.57, 5.57, 12.3], [1.19, 4.16, 12.3], [1.19, 9.01, 12.73], [3.57, 0.72, 12.73], [1.19, 6.48, 13.98], [3.57, 3.24, 13.98], [2.38, 0.0, 13.98], [0.0, 0.0, 13.98], [3.57, 8.28, 13.98], [1.19, 1.44, 13.98], [3.57, 0.72, 15.23], [1.19, 9.01, 15.23], [1.19, 4.14, 15.54], [3.57, 5.58, 15.54], [1.19, 1.62, 16.79], [3.57, 8.11, 16.79], [2.38, 4.86, 16.79], [0.0, 4.86, 16.79], [3.57, 3.42, 16.79], [1.19, 6.31, 16.79], [3.57, 5.58, 18.04], [1.19, 4.14, 18.04], [1.19, 9.01, 18.35], [3.57, 0.72, 18.35], [1.19, 6.48, 19.59], [3.57, 3.24, 19.59], [2.38, 0.0, 19.59], [0.0, 0.0, 19.59], [3.57, 8.28, 19.59], [1.19, 1.44, 19.59], [3.57, 0.72, 20.84], [1.19, 9.01, 20.84], [1.19, 4.14, 21.15], [3.57, 5.58, 21.15], [1.19, 1.62, 22.4], [3.57, 8.11, 22.4], [2.38, 4.86, 22.4], [0.0, 4.86, 22.4], [3.57, 3.42, 22.4], [1.19, 6.31, 22.4], [3.57, 5.58, 23.65], [1.19, 4.14, 23.65], [1.2, 9.0, 23.96], [3.59, 0.73, 23.96], [1.19, 6.46, 25.15], [3.58, 3.26, 25.15], [2.39, 9.73, 25.21], [0.01, 9.73, 25.21], [3.58, 8.28, 25.22], [1.2, 1.45, 25.22], [3.58, 0.75, 26.47], [1.2, 8.97, 26.47], [1.16, 4.19, 26.85], [3.55, 5.53, 26.86], [1.19, 1.54, 27.95], [3.55, 8.19, 27.95], [2.36, 4.86, 28.07], [4.74, 4.86, 28.08], [3.56, 1.1, 29.31], [1.18, 8.62, 29.31], [3.53, 5.65, 29.33], [1.18, 4.07, 29.33], [3.56, 8.5, 43.27], [1.18, 8.51, 42.43], [2.37, 7.29, 40.5], [4.75, 7.29, 39.56], [1.17, 8.51, 37.69], [3.56, 8.51, 36.78], [2.36, 9.72, 34.88], [4.75, 9.72, 33.95], [3.53, 8.57, 32.02], [1.17, 8.36, 31.12], [3.56, 3.64, 43.27], [1.18, 3.64, 42.43], [2.37, 2.43, 40.5], [4.75, 2.43, 39.56], [1.17, 3.65, 37.69], [3.56, 3.65, 36.78], [2.36, 4.86, 34.9], [4.75, 4.86, 33.97], [3.52, 3.72, 32.07], [1.15, 3.58, 31.19], [1.18, 1.21, 43.27], [3.56, 1.21, 42.43], [4.75, 9.72, 40.5], [2.37, 9.72, 39.56], [3.56, 1.21, 37.69], [1.17, 1.21, 36.78], [4.73, 2.42, 34.87], [2.35, 2.43, 33.98], [1.2, 1.15, 32.02], [3.56, 1.36, 31.12], [1.18, 6.07, 43.27], [3.56, 6.08, 42.43], [4.75, 4.86, 40.5], [2.37, 4.86, 39.56], [3.56, 6.08, 37.69], [1.17, 6.08, 36.78], [4.76, 7.3, 34.87], [2.38, 7.29, 33.98], [1.21, 6.0, 32.07], [3.58, 6.14, 31.19]], "largest_force_eV_per_A": 0.071}, "notes_on_the_results": {"warnings": ["Alone, the slab of BaNiO₃ has states deep in its gap, as a face that isn't fully reconstructed does. Its bare levels, the dipole and the work may therefore be far from a real surface's, and so may the line-up where the crystals hardly bond.", "The Fermi level has reached r²SCAN's own conduction band, whose carriers hold it back, so the barriers are less sure. The edges are read just behind the relaxed atoms.", "The joined cell has rearranged, moving an atom of O in BaNiO₃ by 2.7 Å, and another search could end elsewhere.", "The crystals have begun to react or mix, and the values include that. These atoms have lost at least half of their shortest bonds to their own crystal, and are bonded to the other: 2 O of BaNiO₃ (from Ni to Nb).", "Alone, the slab of NbP has rearranged, moving an atom of Nb by 2.0 Å. Its bare levels are that slab's, and the work is measured against it.", "The new slab is one more start, and not a search of the face's reconstructions, and the second joined cell is one more placing. A lower joined cell would have a higher work, and could have another line-up and dipole. The comparison with measurements had each search's own bare slabs and joined cell, so it doesn't test a work that is found this way.", "The comparison with measurements had no search of the whole zone, and took every spin–orbit shift from r²SCAN, so it doesn't test how the edges of BaNiO₃ are found here."]}, "run_times": ["structure search with the learned potential PET-MAD and D3 (120 atoms): 303 s on 16 vCPUs (AMD EPYC).", "r²SCAN+rVV10 potentials and edges of a bulk crystal in our DFT code (10 atoms): 5 s on 16 vCPUs (AMD EPYC).", "HSE06 band edges of a bulk crystal in our DFT code (10 atoms): 9 s on 16 vCPUs (AMD EPYC).", "r²SCAN+rVV10 relaxation of a slab in our DFT code, 3 runs (40 to 120 atoms): 49 to 598 s each on 16 vCPUs (AMD EPYC).", "r²SCAN+rVV10 single point of a slab in our DFT code, 3 runs (40 to 120 atoms): 28 to 612 s each on 16 vCPUs (AMD EPYC).", "r²SCAN+rVV10 single point of a slab in our DFT code, 2 runs (120 atoms): 284 to 602 s each on 32 vCPUs (AMD EPYC, Intel Xeon).", "r²SCAN+rVV10 single point of a slab in our DFT code (80 atoms): 95 s on 16 vCPUs (AMD EPYC).", "r²SCAN+rVV10 single point of a slab in our DFT code, 2 runs (40 atoms): 24 to 52 s each on 8 vCPUs (AMD EPYC).", "potentials and band edges of a bulk crystal in our DFT code, in r²SCAN+rVV10 (10 atoms): 4 s on 16 vCPUs (AMD EPYC).", "r²SCAN+rVV10 relaxation of a slab in our DFT code (40 atoms): 282 s on 8 vCPUs (Intel Xeon).", "search of a film's placings with the learned potential PET-MAD and D3 (120 atoms): 53 s on 16 vCPUs (Intel Xeon).", "r²SCAN+rVV10 relaxation of a slab in our DFT code (120 atoms): 727 s on 16 vCPUs (AMD EPYC).", "HSE06 band edges of BaNiO₃, at listed points and over the zone, in our DFT code (10 atoms): 20 s on 16 vCPUs (Intel Xeon)."]}